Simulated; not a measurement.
{"formula": "RaLaCuS3", "space_group": "Cmcm", "property": "effective masses", "method": {"name": "r²SCAN+rVV10 without spin–orbit coupling or phonons, as the bare bands' conductivity masses, averaged over each edge's carriers at 300 K", "program": "The DFT code and BoltzTraP2 26.3.1", "known_error": "In our tests against HSE06 with spin–orbit coupling, r²SCAN's mean masses were 8% off for the electrons of 12 semiconductors and 13% off for the holes of nine, which were mostly too light."}, "notes": ["A carrier's mass is the harmonic mean over directions.", "The distance to the next band is the least at one k-point, among the states within 0.1 eV of the edge.", "Spin–orbit coupling on its heavy atoms can change the masses markedly.", "Coordinates of k are in the reciprocal axes of the conventional cell.", "The remaining notes are on the crystal's structure and ground state.", "Nearly all the compounds of Ra from which the hull is built are copies of like elements' compounds, so a missing competing phase is likelier than usual.", "r²SCAN+rVV10 puts Cu's and Ag's filled d levels too high, so such a compound's gap is typically 0.6 to 1.1 eV too narrow, and can close."], "values": {"electron_mass_mₑ": 0.62, "electron_masses_by_direction_mₑ": {"along a": 0.41, "along b": 0.74, "along c": 0.99}, "electron_density_of_states_mass_mₑ": 0.66, "effective_density_of_conduction_states_at_300_K_per_cm3": 1.3e+19, "conduction_bottom_at": "zone-boundary point k = (0, 1, 0)", "distance_to_the_next_conduction_band_eV": 0.5, "hole_mass_mₑ": 1.7, "hole_masses_by_direction_mₑ": {"along a": 1.1, "along b": 2.0, "along c": 2.5}, "hole_density_of_states_mass_mₑ": 1.8, "effective_density_of_valence_states_at_300_K_per_cm3": 5.9e+19, "valence_top_at": "Γ", "distance_to_the_next_valence_band_eV": 0.0}, "structure": {"cell": {"a": 4.17, "b": 13.728, "c": 10.754}, "sites": [["Ra", "4c", 0, 0.2579, 0.25], ["La", "4a", 0, 0, 0], ["Cu", "4c", 0, 0.5354, 0.25], ["S", "4c", 0, 0.9382, 0.25], ["S", "8f", 0, 0.3662, 0.5727]], "relaxed_in": "r²SCAN+rVV10", "starting_structure": "a guess, made by putting other elements into another crystal's structure, with its cell estimated from like compounds, by learned potentials and a fit to DFT's volumes"}, "ground_state": {"method": "r²SCAN+rVV10", "program": "dft", "energy_above_hull_meV_per_atom": 0, "magnetic_order": "none"}, "run_times": {"this_property": ["r²SCAN+rVV10 single point with band energies, 6 runs (12 atoms, 48 k-points): from 19 s (bands at 250 k-points) to 60 s (bands at 320 k-points) on 16 vCPUs, summing to 3.2 min.", "BoltzTraP2, band interpolation and Boltzmann transport (12 atoms, 8 bands, 486 irreducible k-points): 13 s on 4 vCPUs (AMD EPYC).", "Together these used 52 vCPU-minutes."]}}